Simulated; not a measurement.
{"subject": "Diffusion of H as an interstitial along the Σ7 (321)[-111] symmetric tilt boundary of NiAl (CsCl type)", "series": ["Interstitials diffusing along the Σ7 (321)[-111] symmetric tilt boundary of NiAl (CsCl type), in which the moving element changes", "Diffusion of H as an interstitial along grain boundaries of NiAl (CsCl type), in which the boundary changes"], "method": "Plane-wave PAW r²SCAN, at a cutoff of 510 eV, with no spin–orbit coupling, zero-point energy, tunnelling or entropy. The periodic cell has 204 sites and one defect, 9.1 Å from its images. Its size is fixed, as are the atoms at its second boundary, 13.2 Å away. The perfect crystal's cell has 128 sites, and meshes that are about as dense. A learned potential proposed the defect's forms and the hops between them, some of several atoms at once, within about 4.5 Å of the boundary. An optimiser of ours then relaxed on r²SCAN's forces the forms that might be lowest, and the forms and saddles of the lowest routes, aiming at 0.03 eV/Å, on 4 k-points and with a Gaussian smearing of 0.25 eV. Those runs had no spin. Hops in which atoms pass from site to site in a ring round the cell, or that take an antisite about half its width from the rest of the defect, were left out. Each relaxed hop was traced from end to end, in steps that move no atom by more than about 0.7 Å, so a short one may have no points but its ends and its top. No frequencies were calculated. Each energy is a single point on 24 k-points, with a search for lower electronic states, extrapolated from a smearing of 0.15 eV. There the program solves a few k-points and interpolates to the rest, and the search's trials take a coarser mesh. The other methods are such single points on r²SCAN's deciding structures, on 24 k-points, scaled to their own volume of NiAl: PBEsol (480 eV, lengths × 0.9993) and RPBE (480 eV, lengths × 1.0186). Lengths, charges and moments are r²SCAN's. A route is a chain of hops that carries H on without end, at least partly along the named direction, and its migration barrier is its highest point over that defect's lowest form. Each migration barrier counts from the lowest state in its own cell, so where the boundary binds the mover it can have a higher one than the crystal and still carry more.", "known_errors": "In random cases without a gap, a second search, twice as hard and on another potential, changed the easiest direction's value by 0.03 eV on average (2% of the mean value), and by over 0.1 eV in 4 of 32, and the other direction's by 0.02 eV on average (1% of the mean value), and by over 0.1 eV in 3 of 32. In tests, mostly of metals' grain boundaries, a new search in a cell of about twice the area changed the easiest direction's value by 0.15 eV on average (8% of the mean value), and by over 0.1 eV in 7 of 12, and the other direction's by 0.13 eV on average (6% of the mean value), and by over 0.1 eV in 3 of 11. One ordered boundary or interface at 0 K isn't a real one, which is more disordered and has many routes.", "lab_check": "Too few measurements could be compared to pass or fail our migration barriers in conducting compounds. The mean error of r²SCAN was 1.56 eV for 3 loosely measured activation energies of guests in films of TiN (205% of their size, with all of ours too high). Such measurements disagree widely, and a film may have open gaps between its grains.", "clean_boundary": {"method": "r²SCAN", "crystal": "CsCl type", "sigma": 7, "disorientation_deg": 38.21, "energy_J_m2": 1.101, "excess_volume_A": 0.23, "work_of_separation_J_m2": 3.0, "roomiest_hole_radius_A": 1.91, "roomiest_hole_radius_in_the_bulk_A": 1.6, "repeat_in_coincidence_cells": 1, "found_by": "A search of 787 trials on interatomic potentials, ranked by the learned PET-MAD, varied the grains' slide, the boundary's number of atoms and its repeat, at the crystal's composition. r²SCAN relaxed the lowest candidates, and this is the lowest of those that ended soundly, or the simplest that ties with it."}, "in_the_perfect_crystal": [{"defect": "H as an interstitial", "searched": {"PET-MAD": {"starts": 19, "forms": 1, "paths": 5}, "r²SCAN": {"forms": 1, "paths": 1}}, "forms": [{"form": "A", "H": {"neighbours_A": {"Ni": [1.57, 1.57]}, "next_atom_beyond_those_A": 2.06, "Voronoi_volume_A3": 6.7, "Bader_charge_e": -0.65}, "over_the_lowest_form_eV": {"r²SCAN": 0.0}}], "main_hops": [{"hop": 1, "between_forms": ["A", "A"], "atoms_that_move_A": [["H", 2.03]], "H_at_the_top": {"neighbours_A": {"Ni": [1.52, 2.02, 2.02], "Al": [1.74, 1.74]}, "next_atom_beyond_those_A": 2.59, "Voronoi_volume_A3": 6.8}, "top_over_its_two_ends_eV": {"r²SCAN": [0.55, 0.55]}, "top_over_the_lowest_form_eV": {"r²SCAN": 0.55}}], "lowest_route_in_any_direction": {"hops_in_a_repeat": 2, "repeat_A": 2.86, "highest_hop": 1, "migration_barrier_eV": {"r²SCAN": 0.55, "PBEsol": 0.56, "RPBE": 0.5}}}], "at_the_boundary": [{"defect": "H as an interstitial", "searched": {"PET-MAD": {"starts": 223, "forms": 75, "paths": 516}, "r²SCAN": {"forms": 16, "paths": 11, "further_tops_looked_at": 35}}, "forms": [{"form": "A", "H": {"height_A": 0.7, "neighbours_A": {"Ni": [1.68, 1.69, 1.76], "Al": [2.0]}, "next_atom_beyond_those_A": 2.38, "Voronoi_volume_A3": 8.2}, "over_the_lowest_form_eV": {"r²SCAN": 0.0}}, {"form": "B", "H": {"height_A": 0.69, "neighbours_A": {"Ni": [1.68, 1.69, 1.76], "Al": [2.0]}, "next_atom_beyond_those_A": 2.37, "Voronoi_volume_A3": 8.2}, "over_the_lowest_form_eV": {"r²SCAN": 0.01}}, {"form": "C", "H": {"height_A": 0.7, "neighbours_A": {"Ni": [1.68, 1.69, 1.78], "Al": [2.0]}, "next_atom_beyond_those_A": 2.37, "Voronoi_volume_A3": 8.2}, "over_the_lowest_form_eV": {"r²SCAN": 0.02}}, {"form": "D", "H": {"height_A": 0.28, "neighbours_A": {"Ni": [1.64, 1.65]}, "next_atom_beyond_those_A": 2.09, "Voronoi_volume_A3": 8.7}, "atoms_between_sites": ["H", "Ni"], "over_the_lowest_form_eV": {"r²SCAN": 0.04}}, {"form": "E", "H": {"height_A": 0.03, "neighbours_A": {"Ni": [1.61, 1.62]}, "next_atom_beyond_those_A": 2.05, "Voronoi_volume_A3": 8.6}, "over_the_lowest_form_eV": {"r²SCAN": 0.08}}, {"form": "F", "H": {"height_A": 0.01, "neighbours_A": {"Ni": [1.61, 1.63]}, "next_atom_beyond_those_A": 2.01, "Voronoi_volume_A3": 8.7}, "over_the_lowest_form_eV": {"r²SCAN": 0.09}}, {"form": "G", "H": {"height_A": 0.86, "neighbours_A": {"Ni": [1.63, 1.64, 1.69], "Al": [1.91]}, "next_atom_beyond_those_A": 2.37, "Voronoi_volume_A3": 7.3, "Bader_charge_e": -0.49}, "over_the_lowest_form_eV": {"r²SCAN": 0.16}}, {"form": "H", "H": {"height_A": 0.5, "neighbours_A": {"Ni": [1.6, 1.61], "Al": [1.89, 1.9]}, "next_atom_beyond_those_A": 2.56, "Voronoi_volume_A3": 7.8, "Bader_charge_e": -0.61}, "over_the_lowest_form_eV": {"r²SCAN": 0.22}}, {"form": "I", "H": {"height_A": 0.87, "neighbours_A": {"Ni": [1.57, 1.59]}, "next_atom_beyond_those_A": 2.03, "Voronoi_volume_A3": 7.1, "Bader_charge_e": -0.58}, "over_the_lowest_form_eV": {"r²SCAN": 0.23}}, {"form": "J", "H": {"height_A": 0.05, "neighbours_A": {"Ni": [1.56, 1.58], "Al": [1.86, 1.9]}, "next_atom_beyond_those_A": 2.37, "Voronoi_volume_A3": 7.2}, "over_the_lowest_form_eV": {"r²SCAN": 0.53}}, {"form": "K", "H": {"height_A": 0.37, "neighbours_A": {"Ni": [1.58, 1.59], "Al": [1.82, 1.85]}, "next_atom_beyond_those_A": 2.57, "Voronoi_volume_A3": 7.2, "Bader_charge_e": -0.63}, "over_the_lowest_form_eV": {"r²SCAN": 0.65}}], "main_hops": [{"hop": 1, "between_forms": ["C", "D"], "atoms_that_move_A": [["H", 1.69]], "H_at_the_top": {"height_A": 0.46, "neighbours_A": {"Ni": [1.64, 1.68]}, "next_atom_beyond_those_A": 1.94, "Voronoi_volume_A3": 8.8}, "top_over_its_two_ends_eV": {"r²SCAN": [0.13, 0.11]}, "top_over_the_lowest_form_eV": {"r²SCAN": 0.15}}, {"hop": 2, "between_forms": ["H", "E"], "atoms_that_move_A": [["H", 1.13]], "H_at_the_top": {"height_A": 0.21, "neighbours_A": {"Ni": [1.59, 1.92, 2.02], "Al": [1.88, 1.98]}, "next_atom_beyond_those_A": 2.65, "Voronoi_volume_A3": 7.9, "Bader_charge_e": -0.57}, "top_over_its_two_ends_eV": {"r²SCAN": [0.06, 0.2]}, "top_over_the_lowest_form_eV": {"r²SCAN": 0.28}}, {"hop": 3, "between_forms": ["D", "F"], "atoms_that_move_A": [["H", 2.19]], "H_at_the_top": {"height_A": 0.11, "neighbours_A": {"Ni": [1.51]}, "next_atom_beyond_those_A": 2.03, "Voronoi_volume_A3": 9.5}, "top_over_its_two_ends_eV": {"r²SCAN": [0.35, 0.3]}, "top_over_the_lowest_form_eV": {"r²SCAN": 0.39}}, {"hop": 4, "between_forms": ["H", "B"], "atoms_that_move_A": [["H", 1.84]], "H_at_the_top": {"height_A": 0.91, "neighbours_A": {"Ni": [1.58, 2.09, 2.1], "Al": [1.84, 2.19]}, "next_atom_beyond_those_A": 2.75, "Voronoi_volume_A3": 8.8}, "top_over_its_two_ends_eV": {"r²SCAN": [0.19, 0.39]}, "top_over_the_lowest_form_eV": {"r²SCAN": 0.41}}, {"hop": 5, "between_forms": ["I", "G"], "atoms_that_move_A": [["H", 1.58]], "H_at_the_top": {"height_A": 0.93, "neighbours_A": {"Ni": [1.53, 1.53], "Al": [1.78]}, "next_atom_beyond_those_A": 2.32, "Voronoi_volume_A3": 7.9, "Bader_charge_e": -0.52}, "top_over_its_two_ends_eV": {"r²SCAN": [0.25, 0.32]}, "top_over_the_lowest_form_eV": {"r²SCAN": 0.49}}, {"hop": 6, "between_forms": ["B", "J"], "atoms_that_move_A": [["H", 1.82]], "H_at_the_top": {"height_A": 0.22, "neighbours_A": {"Ni": [1.5, 1.51], "Al": [1.79]}, "next_atom_beyond_those_A": 2.16, "Voronoi_volume_A3": 7.6}, "top_over_its_two_ends_eV": {"r²SCAN": [0.63, 0.11]}, "top_over_the_lowest_form_eV": {"r²SCAN": 0.64}}, {"hop": 7, "between_forms": ["J", "K"], "atoms_that_move_A": [["H", 1.14]], "H_at_the_top": {"height_A": 0.13, "neighbours_A": {"Ni": [1.57, 1.91, 2.03], "Al": [1.81, 1.81]}, "next_atom_beyond_those_A": 2.43, "Voronoi_volume_A3": 7.0, "Bader_charge_e": -0.67}, "top_over_its_two_ends_eV": {"r²SCAN": [0.21, 0.09]}, "top_over_the_lowest_form_eV": {"r²SCAN": 0.74}}, {"hop": 8, "between_forms": ["I", "K"], "atoms_that_move_A": [["H", 1.5]], "H_at_the_top": {"height_A": 0.14, "neighbours_A": {"Ni": [1.53]}, "next_atom_beyond_those_A": 1.85, "Voronoi_volume_A3": 7.4, "Bader_charge_e": -0.61}, "top_over_its_two_ends_eV": {"r²SCAN": [0.58, 0.17]}, "top_over_the_lowest_form_eV": {"r²SCAN": 0.82}}], "lowest_route_along_[-111]": {"hops_in_a_repeat": 6, "repeat_A": {"[-111]": 4.96, "[1-45]": 0.0}, "highest_hop": 4, "migration_barrier_eV": {"r²SCAN": 0.41, "PBEsol": 0.4, "RPBE": 0.35}}, "lowest_route_along_[1-45]": {"hops_in_a_repeat": 7, "repeat_A": {"[-111]": 1.65, "[1-45]": 6.19}, "highest_hop": 8, "migration_barrier_eV": {"r²SCAN": 0.82, "PBEsol": 0.78, "RPBE": 0.71}}}], "result": {"in the perfect crystal": {"migration_barrier_eV": {"r²SCAN": 0.55, "PBEsol": 0.56, "RPBE": 0.5}}, "along [-111]": {"migration_barrier_eV": {"r²SCAN": 0.41, "PBEsol": 0.4, "RPBE": 0.35}}, "along [1-45]": {"migration_barrier_eV": {"r²SCAN": 0.82, "PBEsol": 0.78, "RPBE": 0.71}}, "segregation_energy_eV_negative_if_bound": {"r²SCAN": -0.54, "PBEsol": -0.51, "RPBE": -0.47}, "easiest_top_over_the_lowest_state_in_the_perfect_crystal_eV": {"r²SCAN": -0.13, "PBEsol": -0.11, "RPBE": -0.12}, "easiest_direction_less_the_perfect_crystal_eV": {"r²SCAN": -0.15, "PBEsol": -0.16, "RPBE": -0.15}, "agreement": "The methods agree on the sign. In r²SCAN, PBEsol and RPBE the migration barrier is lower along the boundary. They span 0.01 eV, or 6% of the largest.", "with_the_segregation_energy_counted": {"about": "That difference plus the segregation energy is the change in the activation energy of the flux that this defect carries, while it's dilute and in equilibrium with the perfect crystal. A strongly bound one soon fills its sites, and then gains less. Another defect may carry more.", "easiest_direction_less_the_perfect_crystal_eV": {"r²SCAN": -0.68, "PBEsol": -0.67, "RPBE": -0.62}, "agreement": "The methods agree on the sign. In r²SCAN, PBEsol and RPBE that flux has a lower activation energy along the boundary. They span 0.06 eV, or 9% of the largest."}, "log10_rates": {"about": "The common logarithm of (kT/h) exp(−E/kT), per second, with that migration barrier as E. The prefactor is assumed, and entropies and correlation are left out, so it may be off by a few powers of ten. It's for a defect that is already there.", "at_100_C": {"easiest direction": {"r²SCAN": 7.4, "PBEsol": 7.5, "RPBE": 8.2, "spread": 0.8}, "perfect crystal": {"r²SCAN": 5.5, "PBEsol": 5.3, "RPBE": 6.1, "spread": 0.8}}, "at_400_C": {"easiest direction": {"r²SCAN": 10.1, "PBEsol": 10.2, "RPBE": 10.5, "spread": 0.4}, "perfect crystal": {"r²SCAN": 9.0, "PBEsol": 9.0, "RPBE": 9.4, "spread": 0.4}}}}, "structures": {"of": "H as an interstitial, at the boundary, relaxed in r²SCAN", "cell_A": [[8.267, -6.1864, 0.0], [6.6136, 6.1864, 0.0], [0.0, 0.0, 26.4882]], "boundary_at_z_A": 13.24, "symbols": "Ni Al Al Ni Al Al Ni Ni Al Ni Ni Al Al Ni Al Al Ni Ni Al Ni Ni Al Al Ni Al Al Ni Ni Al Ni Ni Al Ni Al Ni Al Al Ni Ni Al Ni Al Ni Al Al Ni Al Ni Ni Al Ni Al Ni Al Al Al Ni Ni Al Ni Ni Al Al Ni Ni Al Ni Al Ni Al Al Ni Ni Al Ni Al Ni Al Al Ni Al Ni Ni Al Ni Al Ni Al Ni Al Ni Al Ni Al Al Ni Ni Al Ni Al Ni Al Al Ni Al Ni Ni Al Ni Al Ni Al Al Al Ni Ni Al Ni Ni Al Al Ni Ni Al Ni Al Ni Al Al Ni Ni Al Ni Al Ni Al Al Ni Al Ni Ni Al Ni Al Ni Al Ni Al Ni Al Ni Al Al Ni Ni Al Ni Al Ni Al Al Ni Al Ni Ni Al Ni Al Ni Al Al Al Ni Ni Al Ni Ni Al Al Ni Ni Al Ni Al Ni Al Al Ni Ni Al Ni Al Ni Al Al Ni Al Ni Ni Al Ni Al Ni Al H", "lowest_form_A": [[1.58, 5.12, 0.62], [4.07, 5.17, 0.62], [4.09, 1.24, 1.09], [1.61, 1.28, 1.19], [2.44, 1.02, 24.66], [2.53, 4.99, 24.97], [5.0, 4.94, 24.97], [4.84, 0.95, 25.12], [0.86, 2.94, 26.01], [3.29, 2.98, 26.04], [6.54, 5.12, 0.62], [9.03, 5.17, 0.62], [9.05, 1.24, 1.09], [6.57, 1.28, 1.19], [7.4, 1.02, 24.66], [7.49, 4.99, 24.97], [9.96, 4.94, 24.97], [9.8, 0.95, 25.12], [5.82, 2.94, 26.01], [8.25, 2.98, 26.04], [11.5, 5.12, 0.62], [13.99, 5.17, 0.62], [14.01, 1.24, 1.09], [11.53, 1.28, 1.19], [12.36, 1.02, 24.66], [12.45, 4.99, 24.97], [14.92, 4.94, 24.97], [14.76, 0.95, 25.12], [10.78, 2.94, 26.01], [13.21, 2.98, 26.04], [3.12, 3.4, 2.07], [5.65, 3.44, 2.14], [4.92, 5.72, 2.77], [2.42, 5.68, 2.79], [4.84, 1.67, 3.52], [2.37, 1.67, 3.55], [4.04, 3.9, 4.31], [1.57, 3.89, 4.35], [3.23, 6.1, 5.07], [5.7, 6.1, 5.08], [3.23, 2.12, 5.85], [0.74, 2.11, 5.85], [4.91, 4.31, 6.6], [2.42, 4.34, 6.62], [2.37, 0.35, 7.35], [4.84, 0.34, 7.4], [4.06, 2.56, 8.15], [1.58, 2.61, 8.17], [3.3, 4.75, 8.88], [5.76, 4.78, 8.93], [3.12, 0.79, 9.6], [0.7, 0.78, 9.57], [4.94, 3.05, 10.42], [2.44, 3.13, 10.48], [4.12, 5.17, 11.36], [4.08, 1.22, 11.73], [1.58, 1.21, 11.72], [1.76, 5.24, 11.91], [5.78, 3.34, 12.74], [3.35, 3.24, 12.8], [5.04, 1.1, 13.87], [2.57, 1.06, 13.88], [2.52, 4.94, 14.35], [5.0, 4.91, 14.53], [3.49, 2.8, 15.34], [0.96, 2.76, 15.4], [1.69, 0.48, 16.01], [4.19, 0.51, 16.04], [1.77, 4.52, 16.79], [4.23, 4.52, 16.84], [2.57, 2.29, 17.58], [5.04, 2.3, 17.62], [3.39, 0.09, 18.32], [0.91, 0.09, 18.34], [3.39, 4.06, 19.12], [5.87, 4.08, 19.12], [1.71, 1.87, 19.86], [4.2, 1.85, 19.89], [4.24, 5.84, 20.6], [1.78, 5.85, 20.65], [2.56, 3.63, 21.4], [5.04, 3.59, 21.44], [3.31, 1.43, 22.16], [0.87, 1.4, 22.22], [3.49, 5.41, 22.85], [5.91, 5.46, 22.88], [1.69, 3.16, 23.66], [4.17, 3.06, 23.73], [8.09, 3.4, 2.07], [10.61, 3.44, 2.14], [9.88, 5.71, 2.78], [7.38, 5.68, 2.8], [9.8, 1.67, 3.53], [7.33, 1.67, 3.56], [9.0, 3.9, 4.32], [6.54, 3.89, 4.36], [8.19, 6.1, 5.07], [10.67, 6.1, 5.09], [8.19, 2.12, 5.86], [5.7, 2.1, 5.85], [9.86, 4.32, 6.61], [7.38, 4.34, 6.64], [7.34, 0.34, 7.34], [9.81, 0.34, 7.39], [9.02, 2.56, 8.14], [6.53, 2.57, 8.15], [8.27, 4.77, 8.96], [10.71, 4.79, 8.96], [8.09, 0.76, 9.6], [5.67, 0.73, 9.64], [9.9, 3.0, 10.4], [7.42, 3.04, 10.42], [9.18, 5.14, 11.4], [9.04, 1.21, 11.73], [6.56, 1.27, 11.74], [6.69, 5.2, 11.3], [10.7, 3.24, 12.76], [8.25, 3.25, 12.78], [9.99, 1.06, 13.88], [7.5, 1.03, 13.87], [7.47, 4.92, 14.42], [9.94, 4.91, 14.4], [8.46, 2.77, 15.32], [5.92, 2.76, 15.38], [6.66, 0.48, 16.02], [9.15, 0.5, 16.05], [6.72, 4.51, 16.81], [9.2, 4.52, 16.8], [7.54, 2.29, 17.57], [10.0, 2.3, 17.61], [8.34, 0.09, 18.32], [5.87, 0.08, 18.34], [8.35, 4.07, 19.11], [10.83, 4.08, 19.11], [6.67, 1.87, 19.86], [9.16, 1.86, 19.89], [9.2, 5.84, 20.6], [6.74, 5.85, 20.65], [7.52, 3.63, 21.4], [10.0, 3.59, 21.44], [8.27, 1.43, 22.16], [5.83, 1.4, 22.22], [8.45, 5.41, 22.84], [10.87, 5.46, 22.88], [6.65, 3.16, 23.66], [9.13, 3.06, 23.73], [13.05, 3.4, 2.06], [15.57, 3.44, 2.13], [14.84, 5.72, 2.78], [12.34, 5.68, 2.8], [14.76, 1.67, 3.52], [12.29, 1.67, 3.55], [13.96, 3.89, 4.31], [11.5, 3.88, 4.36], [13.15, 6.09, 5.07], [15.63, 6.1, 5.09], [13.14, 2.12, 5.85], [10.66, 2.12, 5.86], [14.82, 4.31, 6.6], [12.33, 4.33, 6.63], [12.3, 0.36, 7.34], [14.75, 0.35, 7.36], [13.97, 2.56, 8.14], [11.5, 2.6, 8.2], [13.23, 4.76, 8.91], [15.67, 4.79, 8.96], [13.06, 0.75, 9.61], [10.63, 0.72, 9.63], [14.85, 3.04, 10.42], [12.36, 3.14, 10.5], [14.09, 5.18, 11.42], [13.96, 1.23, 11.71], [11.52, 1.25, 11.74], [11.71, 5.26, 11.95], [15.68, 3.25, 12.76], [13.25, 3.22, 12.81], [14.94, 1.07, 13.88], [12.46, 1.02, 13.88], [12.43, 4.96, 14.35], [14.93, 4.9, 14.44], [13.41, 2.79, 15.33], [10.88, 2.75, 15.38], [11.61, 0.48, 16.04], [14.11, 0.51, 16.07], [11.69, 4.52, 16.78], [14.16, 4.53, 16.81], [12.49, 2.3, 17.57], [14.96, 2.31, 17.62], [13.3, 0.09, 18.34], [10.82, 0.09, 18.35], [13.31, 4.07, 19.11], [15.79, 4.08, 19.12], [11.63, 1.87, 19.86], [14.12, 1.86, 19.89], [14.16, 5.84, 20.6], [11.7, 5.84, 20.65], [12.48, 3.63, 21.4], [14.96, 3.59, 21.44], [13.23, 1.43, 22.17], [10.79, 1.4, 22.22], [13.41, 5.41, 22.85], [15.83, 5.46, 22.88], [11.61, 3.16, 23.66], [14.09, 3.06, 23.73], [0.56, 0.16, 12.54]], "top_of_the_easiest_route_A": [[1.58, 5.12, 0.62], [4.07, 5.17, 0.62], [4.09, 1.24, 1.09], [1.61, 1.28, 1.19], [2.44, 1.02, 24.66], [2.53, 4.99, 24.97], [5.0, 4.94, 24.97], [4.84, 0.95, 25.12], [0.86, 2.94, 26.01], [3.29, 2.98, 26.04], [6.54, 5.12, 0.62], [9.03, 5.17, 0.62], [9.05, 1.24, 1.09], [6.57, 1.28, 1.19], [7.4, 1.02, 24.66], [7.49, 4.99, 24.97], [9.96, 4.94, 24.97], [9.8, 0.95, 25.12], [5.82, 2.94, 26.01], [8.25, 2.98, 26.04], [11.5, 5.12, 0.62], [13.99, 5.17, 0.62], [14.01, 1.24, 1.09], [11.53, 1.28, 1.19], [12.36, 1.02, 24.66], [12.45, 4.99, 24.97], [14.92, 4.94, 24.97], [14.76, 0.95, 25.12], [10.78, 2.94, 26.01], [13.21, 2.98, 26.04], [3.12, 3.4, 2.06], [5.65, 3.44, 2.13], [4.92, 5.71, 2.77], [2.42, 5.68, 2.8], [4.84, 1.67, 3.52], [2.37, 1.67, 3.55], [4.04, 3.89, 4.31], [1.57, 3.89, 4.35], [3.23, 6.1, 5.07], [5.71, 6.1, 5.07], [3.23, 2.11, 5.85], [0.74, 2.11, 5.84], [4.91, 4.31, 6.59], [2.42, 4.32, 6.62], [2.38, 0.35, 7.33], [4.86, 0.34, 7.39], [4.06, 2.55, 8.14], [1.58, 2.6, 8.17], [3.3, 4.74, 8.88], [5.75, 4.77, 8.9], [3.13, 0.79, 9.58], [0.71, 0.76, 9.57], [4.94, 3.06, 10.42], [2.43, 3.1, 10.5], [4.1, 5.18, 11.36], [4.07, 1.22, 11.73], [1.56, 1.16, 11.73], [1.74, 5.24, 11.95], [5.76, 3.35, 12.75], [3.35, 3.25, 12.81], [5.02, 1.11, 13.87], [2.54, 1.07, 13.89], [2.52, 4.96, 14.36], [5.0, 4.93, 14.54], [3.48, 2.81, 15.35], [0.96, 2.8, 15.41], [1.7, 0.52, 16.05], [4.19, 0.53, 16.05], [1.77, 4.55, 16.8], [4.23, 4.53, 16.85], [2.57, 2.32, 17.59], [5.04, 2.32, 17.62], [3.39, 0.11, 18.33], [0.9, 0.11, 18.36], [3.38, 4.08, 19.13], [5.87, 4.09, 19.14], [1.7, 1.89, 19.87], [4.2, 1.87, 19.89], [4.24, 5.85, 20.61], [1.77, 5.86, 20.66], [2.56, 3.64, 21.41], [5.04, 3.6, 21.45], [3.3, 1.44, 22.16], [0.86, 1.41, 22.22], [3.49, 5.42, 22.85], [5.91, 5.47, 22.89], [1.69, 3.16, 23.66], [4.17, 3.06, 23.74], [8.09, 3.4, 2.07], [10.61, 3.44, 2.13], [9.88, 5.71, 2.77], [7.38, 5.68, 2.79], [9.8, 1.67, 3.53], [7.33, 1.66, 3.55], [9.0, 3.89, 4.31], [6.54, 3.88, 4.35], [8.2, 6.1, 5.06], [10.67, 6.09, 5.08], [8.19, 2.11, 5.84], [5.7, 2.1, 5.83], [9.86, 4.31, 6.59], [7.38, 4.33, 6.62], [7.35, 0.33, 7.34], [9.82, 0.32, 7.4], [9.02, 2.54, 8.12], [6.53, 2.56, 8.13], [8.27, 4.75, 8.91], [10.72, 4.77, 8.91], [8.1, 0.75, 9.6], [5.67, 0.72, 9.64], [9.9, 2.99, 10.38], [7.42, 3.01, 10.38], [9.26, 5.15, 11.23], [9.03, 1.23, 11.75], [6.56, 1.28, 11.74], [6.68, 5.16, 11.24], [10.68, 3.26, 12.77], [8.22, 3.36, 12.73], [10.0, 1.06, 13.88], [7.5, 1.06, 13.87], [7.45, 4.97, 14.46], [9.95, 4.92, 14.47], [8.45, 2.81, 15.29], [5.91, 2.78, 15.39], [6.66, 0.51, 16.02], [9.14, 0.53, 16.05], [6.72, 4.53, 16.84], [9.19, 4.54, 16.82], [7.54, 2.31, 17.57], [10.0, 2.31, 17.61], [8.34, 0.11, 18.32], [5.86, 0.1, 18.34], [8.35, 4.08, 19.11], [10.83, 4.09, 19.12], [6.67, 1.88, 19.86], [9.16, 1.87, 19.89], [9.2, 5.85, 20.6], [6.73, 5.86, 20.66], [7.52, 3.64, 21.4], [10.0, 3.6, 21.44], [8.26, 1.44, 22.16], [5.82, 1.4, 22.22], [8.45, 5.42, 22.85], [10.87, 5.47, 22.88], [6.65, 3.16, 23.66], [9.13, 3.06, 23.73], [13.05, 3.4, 2.07], [15.57, 3.44, 2.13], [14.84, 5.71, 2.78], [12.34, 5.68, 2.79], [14.76, 1.67, 3.52], [12.29, 1.67, 3.55], [13.96, 3.89, 4.31], [11.5, 3.88, 4.36], [13.16, 6.09, 5.07], [15.63, 6.09, 5.09], [13.15, 2.11, 5.85], [10.67, 2.1, 5.86], [14.83, 4.3, 6.61], [12.34, 4.32, 6.63], [12.31, 0.34, 7.35], [14.76, 0.35, 7.35], [13.97, 2.55, 8.15], [11.5, 2.58, 8.2], [13.23, 4.75, 8.9], [15.67, 4.77, 8.96], [13.07, 0.74, 9.63], [10.64, 0.7, 9.65], [14.84, 3.02, 10.42], [12.36, 3.14, 10.51], [14.09, 5.18, 11.43], [14.0, 1.18, 11.76], [11.53, 1.26, 11.75], [11.72, 5.27, 11.98], [15.68, 3.21, 12.76], [13.24, 3.22, 12.82], [14.94, 1.13, 13.93], [12.46, 1.03, 13.9], [12.43, 4.97, 14.37], [14.92, 4.92, 14.42], [13.4, 2.81, 15.35], [10.88, 2.76, 15.39], [11.61, 0.49, 16.06], [14.1, 0.53, 16.08], [11.68, 4.54, 16.78], [14.16, 4.55, 16.81], [12.49, 2.31, 17.59], [14.95, 2.33, 17.62], [13.3, 0.11, 18.35], [10.82, 0.1, 18.36], [13.31, 4.08, 19.11], [15.79, 4.1, 19.12], [11.63, 1.89, 19.87], [14.12, 1.87, 19.9], [14.16, 5.85, 20.6], [11.69, 5.86, 20.65], [12.48, 3.64, 21.4], [14.96, 3.6, 21.45], [13.22, 1.44, 22.17], [10.78, 1.41, 22.22], [13.41, 5.42, 22.85], [15.83, 5.47, 22.89], [11.61, 3.16, 23.66], [14.09, 3.06, 23.74], [1.18, -0.81, 12.33]]}, "run_times": ["search for forms and paths on the learned potential PET-MAD (205 atoms): 12,138 s on 16 vCPUs (AMD EPYC).", "r²SCAN relaxations of forms, paths and saddles in the DFT code, 33 runs (205 atoms): 130 to 2,668 s each on 16 vCPUs (AMD EPYC, Intel Xeon).", "search for forms and paths on the learned potential PET-MAD, 10 runs (129 to 205 atoms): 2 to 1,015 s each on 8 vCPUs (AMD EPYC, Intel Xeon).", "r²SCAN single point, with a search for lower electronic states, in the DFT code, 20 runs (129 to 205 atoms): 53 to 67 s each on one H100.", "PBEsol stresses of the perfect crystal, for its lattice, in the DFT code (2 atoms): 5 s on 16 vCPUs (AMD EPYC).", "PBEsol single point, with a search for lower electronic states, in the DFT code, 5 runs (205 atoms): 27 to 32 s each on one H100.", "RPBE stresses of the perfect crystal, for its lattice, in the DFT code (2 atoms): 7 s on 16 vCPUs (AMD EPYC).", "RPBE single point, with a search for lower electronic states, in the DFT code, 5 runs (205 atoms): 28 to 35 s each on one H100.", "r²SCAN single point, with a search for lower electronic states, in the DFT code, 2 runs (129 to 204 atoms): 327 to 3,414 s each on 16 vCPUs (Intel Xeon).", "PBEsol single point, with a search for lower electronic states, in the DFT code, 3 runs (129 to 204 atoms): 96 to 562 s each on 16 vCPUs (AMD EPYC, Intel Xeon).", "RPBE single point, with a search for lower electronic states, in the DFT code, 3 runs (129 to 204 atoms): 78 to 855 s each on 16 vCPUs (AMD EPYC, Intel Xeon).", "r²SCAN relaxations of forms, paths and saddles in the DFT code, 2 runs (129 atoms): 520 to 583 s each on 8 vCPUs (AMD EPYC, Intel Xeon).", "r²SCAN single point, with a search for lower electronic states, in the DFT code (128 atoms): 31 s on one H200.", "PBEsol single point, with a search for lower electronic states, in the DFT code (128 atoms): 17 s on one H200.", "RPBE single point, with a search for lower electronic states, in the DFT code (128 atoms): 22 s on one H200."]}